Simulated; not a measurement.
{"formula": "TiNbIn", "space_group": "P6_3/mmc", "property": "Bader charges", "method": {"name": "r²SCAN, with Bader's analysis of the density", "program": "our DFT code", "known_error": "In our tests on over 100 crystals, our DFT code's and VASP's mean charges of an element differed by 0.01 e in the median, and by about 0.3 e at most, in perchlorates, where our DFT code's match a calculation with all the electrons."}, "notes": ["A Bader charge is not an oxidation state: in a salt it's usually smaller, and in an alloy it also counts how the atoms share the space.", "Our own script averages the atoms' charges, and gives any maximum of the density on a bond between two like atoms of a non-metal or metalloid to those atoms.", "Electrons between the atoms, as in an electride, count as an atom's unless the density has a maximum there."], "values": {"mean_charges_e": {"Ti": 1.04, "Nb": 0.07, "In": -1.11}, "mean_basin_volumes_Å3": {"Ti": 12.2, "Nb": 19.7, "In": 23.5}}, "structure": {"cell": {"a": 4.772, "c": 5.611}, "sites": [["Ti", "2c", "1/3", "2/3", 0.25], ["Nb", "2a", 0, 0, 0], ["In", "2d", "1/3", "2/3", 0.75]], "relaxed_in": "r²SCAN", "starting_structure": "a guess, made by putting other elements into another crystal's structure, and relaxing or resizing it with learned potentials"}, "ground_state": {"method": "r²SCAN", "program": "our DFT code", "energy_above_hull_meV_per_atom": 0, "magnetic_order": "none"}, "run_times": {"this_property": ["Our DFT code, r²SCAN single point with Bader charges (6 atoms, 1,089 k-points): 15 s on 4 vCPUs (AMD EPYC)."]}}